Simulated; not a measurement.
{"property": "local vibrational modes of a defect", "host": "monoclinic HfO₂", "formula": "HfO2", "defect": "Sc on a site of Hf paired with Si on a site of Hf", "symbol": "Sc_Hf–Si_Hf", "charge": "-1", "space_group_of_the_host": "P2_1/c", "series": ["Local modes of Si on a site of Hf paired with another defect, in monoclinic HfO₂", "Local modes of Sc_Hf–Si_Hf in monoclinic HfO₂, by charge", "Local modes of Sc_Hf–Si_Hf(-1) across hosts"], "method": "Every value is calculated by DFT, and not measured, in the plane-wave PAW program VASP 6.6.1, and is in the meta-GGA r²SCAN unless it's under another method's name. The cell has 96 sites, on the lattice of r²SCAN in our DFT code, with one mean-value k-point, a cutoff of 500 eV and the PAW files Hf_sv_GW, O_GW_new, Sc_sv_GW and Si. Its charge has a uniform background, and its forces no correction for that. Each run began with a rough one in PBEsol, from neutral atoms, whose mismatch in charge can set off a BRMIX warning there. The form and spin that it starts from were the lowest at this charge in HSE06, in a search of many sites, shapes and spins in our DFT code, on an earlier build, in which this charge is stable for some Fermi levels. That leaves out states whose carrier spreads into the host's bands. Such a search misses a lower form in about 4% of cases. r²SCAN relaxed that start, and moved the light atom (Si#1) by ±0.02 Å along three axes. The other force constants began as the perfect supercell's in r²SCAN, with guessed springs for new bonds. Those that a local mode needs were then calculated, by further moves along it, until at least 95% of it lay along calculated moves. That analysis is by our own code. To compare methods, the screened hybrid HSE06 and the GGAs PBEsol and RPBE were each set to relax the defect in that cell, and to move it there along the highest of those modes, up to three (only the highest of a degenerate set), allowing for a small change in their shape. All keep that one lattice. Each method's own would change its values. There is no dispersion term, spin–orbit coupling, temperature or zero-point expansion of the lattice.", "lab_check": "For modes of heavier atoms, r²SCAN passed a check against 45 measured lines in semiconductors, with none in an oxide. It found no mode for one. Its harmonic values of the rest were 2.0% off on average and 9% at worst, and its changes between defects in one host were 8% off, with the right sign in 269 of the 270 that were over 3%. HSE06 was about 2% off, and PBEsol and RPBE 3 to 4% too low. Over both H and heavier atoms, 45 isotope shifts were 4.6% off. Most of the measured lines were read in abstracts, reviews and tables, and no mode in a gap of the host's bands was among them.", "known_error": "In 95 defects in oxides, nitrides and other crystals with wide gaps, a cell of about twice this size changed local modes by 0.5% on average and 2.6% at most, but for one that relaxed otherwise. A 2×2×2 k-mesh changed those of about 120 defects by 0.2% on average and 3% at most. Harder PAW files at 950 eV changed 115 defects' modes by 0.5% on average and 7% at most. Moving every atom changed three defects' by at most 0.2%. A mode near a band's edge can count as local in one cell and not in another, and one can be missed if it's weakly localised, above all in a gap, or if it lies mostly on a displaced neighbour. Under 1,000 cm⁻¹ HSE06's values, which come from its forces, are now and then rough. ", "definitions": "A local mode here lies outside the perfect crystal's phonon bands (over 1% above their top, or in a gap and 2.5% clear of them), and has at least 30% of its kinetic energy on the light atoms and their neighbours. The defect's other atoms may have modes of their own, which are given apart, and only where they were calculated and lie over 2% above the bands. The point group is that of the atoms within about 3 Å of the defect, to 0.05 Å. Modes that it makes degenerate are given as one, at their mean, since the cell's shape and its k-points can split them, and can lower the point group too. Wavenumbers are harmonic unless they're called anharmonic, and are for each element's commonest isotope. Whether a mode shows in infrared absorption or Raman scattering isn't calculated. A light atom's force constants and own wavenumbers are with every other atom held, along its three principal axes, and aren't lines of a spectrum. Its quartiles are those of the wavenumbers among which its kinetic energy along that axis is shared once all atoms move. Inside the host's bands these are rough, since they rest mostly on the perfect crystal's force constants, and are no sharp lines. A small v is a vacancy.", "structure_in_r²SCAN": {"shape": "One Si lies 0.58 Å from a 7-fold site of Hf, with 4 O at 1.63 to 1.71 Å. One Sc lies on a 7-fold site of Hf, with 7 O at 2.04 to 2.27 Å. Those two atoms are 2.97 Å apart.", "point_group": "C1", "atoms_Å": {"Si#1": "0.000 0.000 0.000", "O#2": "1.266 -0.992 0.272", "O#3": "0.578 1.370 -0.752", "O#4": "-0.001 0.605 1.585", "O#5": "-1.038 -0.939 -0.980", "Sc#6": "1.915 -0.373 2.238"}, "largest_force_left_eV/Å": 0.01}, "electrons_in_r²SCAN": {"net_spin_μB": 0, "least_gap_within_one_spin_at_the_k_point_eV": 4.75, "energies_of_other_net_spins_above_it_unrelaxed_eV": {"2 μB": 4.78}}, "top_of_the_host's_phonon_bands_in_r²SCAN": "820 cm⁻¹, from the force constants of a perfect cell of 144 sites. Those lack the long-range field of the longest longitudinal optical waves, which may lie higher, or in a gap. Without that field a gap among the optical bands can also close, and a mode in it then isn't listed.", "local_modes": [{"r²SCAN_wavenumber_cm⁻¹": 967, "degeneracy": 1, "lies": "18% above the host's phonon bands", "motion": "It mainly stretches O#2–Si#1.", "shares_of_its_kinetic_energy": {"O#2": 0.74, "Si#1": 0.18, "O#4": 0.03}, "moves_for_a_longest_of_1": {"Si#1": "-0.27 0.23 -0.10", "O#2": "0.74 -0.67 0.02", "O#3": "0.01 0.04 -0.03", "O#4": "-0.06 0.12 0.17", "O#5": "-0.03 -0.03 -0.03"}, "changes_of_bonds_with_those_moves": {"Si#1–O#2": 1.35, "Si#1–O#4": 0.21}, "isotopes_in_r²SCAN": [{"change": "³⁰Si in place of ²⁸Si at Si#1", "wavenumber_cm⁻¹": 961, "shift_cm⁻¹": -5.5}, {"change": "¹⁸O in place of ¹⁶O at O#2", "wavenumber_cm⁻¹": 927, "shift_cm⁻¹": -40.4}], "by_method_cm⁻¹": {"r²SCAN": 967, "HSE06": 966, "PBEsol": 935, "RPBE": 948}, "methods'_range_as_%_of_their_mean": 3.3}, {"r²SCAN_wavenumber_cm⁻¹": 855, "degeneracy": 1, "lies": "4% above the host's phonon bands, but so near them that the longest longitudinal optical waves, which the cell lacks, may reach it", "motion": "It mainly stretches O#3–Si#1.", "shares_of_its_kinetic_energy": {"O#3": 0.54, "Si#1": 0.22, "O#4": 0.09}, "moves_for_a_longest_of_1": {"Si#1": "-0.10 -0.47 0.08", "O#2": "0.03 -0.04 -0.04", "O#3": "0.27 0.78 -0.57", "O#4": "-0.10 0.19 0.34", "O#5": "0.03 0.06 0.01"}, "changes_of_bonds_with_those_moves": {"Si#1–O#2": -0.18, "Si#1–O#3": 1.44, "Si#1–O#4": 0.49, "Si#1–O#5": -0.33}, "isotopes_in_r²SCAN": [{"change": "³⁰Si in place of ²⁸Si at Si#1", "wavenumber_cm⁻¹": 849, "shift_cm⁻¹": -6.2}, {"change": "¹⁸O in place of ¹⁶O at O#3", "wavenumber_cm⁻¹": 832, "shift_cm⁻¹": -22.9}], "by_method_cm⁻¹": {"r²SCAN": 855, "HSE06": 862, "PBEsol": 823, "RPBE": 829}, "methods'_range_as_%_of_their_mean": 4.5}], "light_atoms_in_r²SCAN": [{"atom": "Si#1", "neighbours_Å": {"O#2": 1.632, "O#3": 1.666, "O#4": 1.696, "O#5": 1.708}, "principal_axes": [{"axis": "-0.55 0.69 -0.47", "force_constant_eV/Å²": 40.7, "own_wavenumber_cm⁻¹": 629, "quartiles_cm⁻¹": [380, 540, 810]}, {"axis": "-0.40 -0.71 -0.57", "force_constant_eV/Å²": 35.8, "own_wavenumber_cm⁻¹": 590, "quartiles_cm⁻¹": [380, 530, 750]}, {"axis": "0.73 0.13 -0.67", "force_constant_eV/Å²": 27.9, "own_wavenumber_cm⁻¹": 521, "quartiles_cm⁻¹": [270, 440, 660]}]}], "bonds_by_method_Å": {"mean from Si#1 to O#2, O#3 and O#4": {"r²SCAN": 1.665, "HSE06": 1.662, "PBEsol": 1.678, "RPBE": 1.678}}, "host_crystal": {"primitive_cell_Å": ["5.1136 0.0000 -0.0068", "0.0000 5.1816 0.0000", "-0.8647 0.0000 5.2237"], "supercell_matrices": {"96 sites": [[0, 0, -2], [2, 0, 1], [-1, -2, 0]]}}, "run_times": ["r²SCAN relaxation, force constants and local modes, in VASP, in the small cell (96 atoms): 3,510 s on 16 vCPUs (AMD EPYC).", "HSE06 relaxation and displacements, in VASP, in the small cell (96 atoms): 8,908 s on 32 vCPUs (Intel Xeon).", "PBEsol relaxation and displacements, in VASP, in the small cell (96 atoms): 1,436 s on 16 vCPUs (AMD EPYC).", "RPBE relaxation and displacements, in VASP, in the small cell (96 atoms): 1,845 s on 16 vCPUs (AMD EPYC).", "r²SCAN single point at another spin, in VASP, in the small cell (96 atoms): 225 s on 32 vCPUs (AMD EPYC)."]}